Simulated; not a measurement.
{"property": "local vibrational modes of a defect", "host": "silicon", "formula": "Si", "defect": "an interstitial Si", "symbol": "Si_i", "charge": "-1", "space_group_of_the_host": "Fd-3m", "series": ["Local modes of an interstitial atom in silicon", "Local modes of Si_i in silicon, by charge", "Local modes of Si_i(-1) across hosts"], "method": "Every value is calculated by DFT, and not measured, in the plane-wave PAW program VASP 6.6.1, and is in the meta-GGA r²SCAN unless it's under another method's name. The cell has 216 sites, on the lattice of r²SCAN in our DFT code, with one mean-value k-point, a cutoff of 500 eV and the PAW file Si. Its charge has a uniform background, and its forces no correction for that. Each run began with a rough one in PBEsol, from neutral atoms, whose mismatch in charge can set off a BRMIX warning there. The form and spin that it starts from were the lowest at this charge in HSE06, in a search of many sites, shapes and spins in our DFT code, on an earlier build, in which this charge is stable for some Fermi levels. That leaves out states whose carrier spreads into the host's bands. Such a search misses a lower form in about 4% of cases. r²SCAN relaxed that start, and moved the light atom (Si#1) by ±0.02 Å along three axes. The other force constants began as the perfect supercell's in r²SCAN, with guessed springs for new bonds. Those that a local mode needs were then calculated, by further moves along it, until at least 95% of it lay along calculated moves. That analysis is by our own code. To compare methods, r²SCAN, the screened hybrid HSE06 and the GGAs PBEsol and RPBE were each set to relax the defect in a cell of 64 sites with one k-point, and to move it there along the highest of those modes, up to three (only the highest of a degenerate set), allowing for a small change in their shape. All keep that one lattice. Each method's own would change its values. There is no dispersion term, spin–orbit coupling, temperature or zero-point expansion of the lattice.", "lab_check": "For modes of heavier atoms, r²SCAN passed a check against 45 measured lines in semiconductors, with none in an oxide. It found no mode for one. Its harmonic values of the rest were 2.0% off on average and 9% at worst, and its changes between defects in one host were 8% off, with the right sign in 269 of the 270 that were over 3%. HSE06 was about 2% off, and PBEsol and RPBE 3 to 4% too low. Over both H and heavier atoms, 45 isotope shifts were 4.6% off. Most of the measured lines were read in abstracts, reviews and tables, and no mode in a gap of the host's bands was among them.", "known_error": "In four defects in silicon, a 2×2×2 k-mesh changed the local modes in this cell by at most 1.3%. But it changed the two of H beside Pt by 6% and 25%, and H beside Ag didn't converge on it, so a defect with a deep level and a soft bond can be much further off. Harder PAW files at 950 eV changed 115 defects' modes by 0.5% on average and 7% at most. Moving every atom changed three defects' by at most 0.2%. A mode near a band's edge can count as local in one cell and not in another, and one can be missed if it's weakly localised, above all in a gap, or if it lies mostly on a displaced neighbour. Under 1,000 cm⁻¹ HSE06's values, which come from its forces, are now and then rough. ", "definitions": "A local mode here lies outside the perfect crystal's phonon bands (over 1% above their top, or in a gap and 2.5% clear of them), and has at least 30% of its kinetic energy on the light atoms and their neighbours. The defect's other atoms may have modes of their own, which are given apart, and only where they were calculated and lie over 2% above the bands. The point group is that of the atoms within about 3 Å of the defect, to 0.05 Å. Modes that it makes degenerate are given as one, at their mean, since the cell's shape and its k-points can split them, and can lower the point group too. Wavenumbers are harmonic unless they're called anharmonic, and are for each element's commonest isotope. Whether a mode shows in infrared absorption or Raman scattering isn't calculated. A light atom's force constants and own wavenumbers are with every other atom held, along its three principal axes, and aren't lines of a spectrum. Its quartiles are those of the wavenumbers among which its kinetic energy along that axis is shared once all atoms move. Inside the host's bands these are rough, since they rest mostly on the perfect crystal's force constants, and are no sharp lines. A small v is a vacancy.", "notes": ["In the search this charge was stable over less than 0.15 eV of Fermi levels in HSE06 and not stable in r²SCAN, so it may not occur in equilibrium."], "structure_in_r²SCAN": {"shape": "One Si lies between the sites, with 5 Si at 2.28 to 2.82 Å. One Si lies between the sites, with 5 Si at 2.28 to 2.82 Å. A 4-fold site of Si is empty, 1.35 Å from the Si and 1.36 Å from the Si. Those two atoms are 2.42 Å apart.", "point_group": "C2v", "atoms_Å": {"Si#1": "0.000 0.000 0.000", "Si#2": "-0.625 0.621 -2.102", "Si#3": "1.708 -1.710 0.000", "Si#4": "-0.546 -2.253 0.808", "Si#5": "2.253 0.545 0.814", "Si#6": "-1.940 1.935 -0.653", "Si#7": "2.330 -2.333 -2.102"}, "largest_force_left_eV/Å": 0.01}, "electrons_in_r²SCAN": {"net_spin_μB": 1, "moments_in_the_atoms'_spheres_μB": {"Si#1": 0.07, "Si#3": 0.07}, "least_gap_within_one_spin_at_the_k_point_eV": 0.31, "energies_of_other_net_spins_above_it_unrelaxed_with_64_sites_and_one_k_point_eV": {"3 μB": 0.95}}, "top_of_the_host's_phonon_bands_in_r²SCAN": "519 cm⁻¹, from the force constants of a perfect cell of 216 sites.", "local_modes": [{"r²SCAN_wavenumber_cm⁻¹": 538, "degeneracy": 1, "lies": "4% above the host's phonon bands", "motion": "It mainly stretches Si#2–Si#1.", "shares_of_its_kinetic_energy": {"Si#7": 0.23, "Si#2": 0.23, "Si#3": 0.18, "Si#1": 0.17, "Si#6": 0.02}, "moves_for_a_longest_of_1": {"Si#1": "0.42 -0.41 0.64", "Si#2": "0.02 -0.01 -0.98", "Si#3": "-0.40 0.43 0.64", "Si#4": "0.13 0.14 -0.09", "Si#5": "-0.15 -0.16 -0.08", "Si#6": "-0.16 0.18 0.21", "Si#7": "-0.02 0.02 -1.00"}, "changes_of_bonds_with_those_moves": {"Si#1–Si#2": 1.71, "Si#1–Si#3": -1.17, "Si#1–Si#4": -0.67, "Si#1–Si#5": -0.7, "Si#1–Si#6": 0.9}, "isotopes_in_r²SCAN": [{"change": "³⁰Si in place of ²⁸Si at Si#1", "wavenumber_cm⁻¹": 535, "shift_cm⁻¹": -2.7}], "by_method_with_64_sites_and_one_k_point_cm⁻¹": {"r²SCAN": 552, "HSE06": 555, "PBEsol": 527, "RPBE": 538, "r²SCAN with harder PAW files at 950 eV": 554}, "methods'_range_as_%_of_their_mean": 5.1}], "light_atoms_in_r²SCAN": [{"atom": "Si#1", "neighbours_Å": {"Si#2": 2.279, "Si#3": 2.417, "Si#4": 2.455, "Si#5": 2.457, "Si#6": 2.817}, "principal_axes": [{"axis": "-0.45 0.44 -0.78", "force_constant_eV/Å²": 14.9, "own_wavenumber_cm⁻¹": 380, "quartiles_cm⁻¹": [160, 380, 520]}, {"axis": "0.70 0.72 0.00", "force_constant_eV/Å²": 6.2, "own_wavenumber_cm⁻¹": 245, "quartiles_cm⁻¹": [160, 230, 240]}, {"axis": "-0.56 0.54 0.63", "force_constant_eV/Å²": 4.87, "own_wavenumber_cm⁻¹": 217, "quartiles_cm⁻¹": [130, 150, 270]}]}], "bonds_by_method_with_64_sites_and_one_k_point_Å": {"Si#1–Si#2": {"r²SCAN": 2.261, "HSE06": 2.266, "PBEsol": 2.282, "RPBE": 2.278, "r²SCAN with harder PAW files at 950 eV": 2.262}}, "host_crystal": {"primitive_cell_Å": ["0.0000 2.7221 -2.7221", "-2.7221 -2.7221 0.0000", "0.0000 2.7221 2.7221"], "supercell_matrices": {"216 sites": [[-3, -6, -3], [-3, 0, 3], [-3, 0, -3]], "64 sites": [[-2, -4, -2], [-2, 0, 2], [-2, 0, -2]]}}, "run_times": ["r²SCAN relaxation, force constants and local modes, in VASP, in the main cell (217 atoms): 8,161 s on 32 vCPUs (AMD EPYC).", "r²SCAN relaxation and displacements, in VASP, in the small cell (65 atoms): 336 s on 16 vCPUs (Intel Xeon).", "HSE06 relaxation and displacements, in VASP, in the small cell (65 atoms): 754 s on 32 vCPUs (AMD EPYC).", "PBEsol relaxation and displacements, in VASP, in the small cell (65 atoms): 169 s on 16 vCPUs (AMD EPYC).", "RPBE relaxation and displacements, in VASP, in the small cell (65 atoms): 172 s on 16 vCPUs (Intel Xeon).", "r²SCAN relaxation and displacements, in VASP, in the small cell, with harder PAW files at 950 eV (65 atoms): 10,638 s on 16 vCPUs (AMD EPYC).", "r²SCAN single point at another spin, in VASP, in the small cell (65 atoms): 64 s on 16 vCPUs (AMD EPYC)."]}